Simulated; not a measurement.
{"title": "The binding of C–O pairs in NiAl", "host": {"structure": "CsCl type", "space_group": "Pm-3m (221)", "sites_in_the_supercell": 108, "its_shortest_side_Å": 12.1}, "method": "Plane-wave PAW DFT in VASP 6.6.1, at 0 K and with no zero-point energy, in one periodic supercell of the ideal crystal. The learned potential PET-MAD proposed starts, and r²SCAN relaxed them. PBEsol and RPBE are single points on those structures, scaled to each one's own volume, and might themselves prefer others. All three share r²SCAN's corrections for a denser k-mesh and for elastic images. Relaxations were at a fixed lattice, at 420 eV on a 2×2×2 Γ-centred mesh. The pairs' began shaken, and any symmetry that they nearly ended with was then made exact. The guests' values are from final single points at 500 eV, on a 4×4×4 Γ-centred mesh, with Gaussian smearing of 0.2 eV extrapolated to none. The denser mesh is 6×6×6 Γ-centred, with r²SCAN's density held, so VASP warns of its stress and forces, which aren't used. The potential relaxed 45 placings of the pair, and r²SCAN 4 of those: the nearest few, and the potential's lowest. So a lower form, or a bound one further apart, can have been missed. Sites are compared without the correction for images, with each of the host's elements equally far under its pure form, and another composition can favour another site. No run with a guest had spin.", "definitions": "A binding energy is the total energy of the two lone guests' cells, less that of the pair's cell and the perfect one, so it's positive where they attract. It's corrected for each cell's elastic energy with its periodic images, by point dipoles in an anisotropic continuum, from r²SCAN's stresses and stiffness in all three methods. Each guest is on the site that r²SCAN found lowest for it alone, of those listed as tried, and may shift in a pair. Only the lowest place of each sort is given, and another, such as a second kind of void, can lie within 0.03 eV. The host lacks only the atoms that the guests replace. No further vacancy, antisite or third guest takes part, and nothing precipitates, though any of those may lie far lower. Spins are collinear, with no spin–orbit coupling. A relaxation volume is that by which the free crystal would swell, and a moment is that in the atom's own sphere. A guest's neighbours are the host's atoms up to 0.35 Å beyond its nearest. A lone guest's offset of under 0.1 Å from its site may only be left from a shaken start.", "lab_check": "Pairs in compounds haven't been checked against measurements.", "known_errors": "The cell's size is probably the largest error. Going from 108 to 256 atoms moved r²SCAN's binding energy of the closest pair by 0.004 eV (2%) for Al–Al in Cu and 0.005 (10%) for Cu–Cu in Al, but by 0.08 (48%) for Ti–O in Al, whose greatest fell by 0.06 (60%). So one of under about 0.1 eV may be the cell's, even where the methods agree. Relaxing at the coarser settings can leave 0.02 eV, which is 20% of a weak binding of 0.1 eV. In five cases, denser meshes moved r²SCAN's by up to 0.024 eV (at most 14% of a case's largest), and the other two methods', with the shared correction, by up to 0.04 (at most 42%). In two, a higher cutoff with harder datasets moved them by up to 0.008 eV (5%). Those tests moved a lone guest's relaxation volume by up to 1.3 Å³ (20%). A harder search with the same potential, from another seed, found no lower pair in 6 of 6 cases. All these tests were in Al or Cu, but for one of the self-consistent mesh in Mo. Halving the smearing moves a binding energy by 0.005 eV on average (5% of a weak one), and by up to 0.025. No second code has repeated these values.", "host's_volume_per_atom_Å³": {"r²SCAN": 11.72, "PBEsol": 11.73, "RPBE": 12.4}, "lone_guests_in_r²SCAN": {"C": {"site": "off-centre in a vacancy of Ni", "other_sites_tried_eV_above_it": {"started in a vacancy of Al, but a host atom then left its own site": 0.35, "between the sites": 0.04}, "neighbours_Å": "1 Ni at 1.94, 4 Al at 2.00", "off_its_site_Å": 1.14, "Bader_charge": -2.41, "relaxation_volume_Å³": 2.4, "principal_elastic_dipoles_eV": [2.2, 2.2, 3.6]}, "O": {"site": "off-centre in a vacancy of Ni", "other_sites_tried_eV_above_it": {"off-centre in a vacancy of Al": 2.43, "between the sites": 1.11}, "neighbours_Å": "4 Al at 1.98, 1 Ni at 1.98", "off_its_site_Å": 1.17, "Bader_charge": -1.71, "relaxation_volume_Å³": 0.8, "principal_elastic_dipoles_eV": [0.3, 0.3, 2.2]}}, "pairs": [{"distance_Å": 2.73, "binding_energy_eV": {"r²SCAN": 1.37, "PBEsol": 1.206, "RPBE": 1.219}, "of_which_the_corrections_eV": {"for_images": -0.001, "to_the_densest_mesh": -0.004}, "r²SCAN": {"their_sites'_distance_Å": 2.86, "shared_neighbours": 0, "change_in_relaxation_volume_Å³": -1.9, "host's_largest_move_Å": 0.29, "C": {"neighbours_Å": "1 Ni at 1.90, 4 Al at 1.99", "off_its_site_Å": 1.25, "Bader_charge": -2.41}, "O": {"neighbours_Å": "4 Al at 1.92", "off_its_site_Å": 1.38, "Bader_charge": -1.79}}}, {"distance_Å": 2.76, "binding_energy_eV": {"r²SCAN": 0.428, "PBEsol": 0.362, "RPBE": 0.368}, "of_which_the_corrections_eV": {"for_images": 0.012, "to_the_densest_mesh": 0.006}, "r²SCAN": {"their_sites'_distance_Å": 2.86, "shared_neighbours": 2, "change_in_relaxation_volume_Å³": 0.4, "host's_largest_move_Å": 0.32, "C": {"neighbours_Å": "1 Ni at 1.95, 2 Al at 1.98, 2 Al at 2.02", "off_its_site_Å": 1.15, "Bader_charge": -2.45}, "O": {"neighbours_Å": "2 Al at 1.97, 1 Ni at 1.97, 2 Al at 1.98", "off_its_site_Å": 1.2, "Bader_charge": -1.71}}}, {"distance_Å": 2.79, "binding_energy_eV": {"r²SCAN": 0.458, "PBEsol": 0.385, "RPBE": 0.399}, "of_which_the_corrections_eV": {"for_images": 0.008, "to_the_densest_mesh": 0.005}, "r²SCAN": {"their_sites'_distance_Å": 4.05, "shared_neighbours": 2, "change_in_relaxation_volume_Å³": 0.6, "host's_largest_move_Å": 0.33, "C": {"neighbours_Å": "1 Ni at 1.93, 2 Al at 1.98, 2 Al at 2.01", "off_its_site_Å": 1.2, "Bader_charge": -2.42}, "O": {"neighbours_Å": "2 Al at 1.96, 1 Ni at 1.98, 2 Al at 1.99", "off_its_site_Å": 1.2, "Bader_charge": -1.7}}}, {"distance_Å": 5.2, "binding_energy_eV": {"r²SCAN": 0.072, "PBEsol": 0.074, "RPBE": 0.071}, "of_which_the_corrections_eV": {"for_images": 0.0, "to_the_densest_mesh": -0.005}, "r²SCAN": {"their_sites'_distance_Å": 4.96, "shared_neighbours": 0, "change_in_relaxation_volume_Å³": 0.0, "host's_largest_move_Å": 0.29, "C": {"neighbours_Å": "1 Ni at 1.95, 2 Al at 2.00, 2 Al at 2.01", "off_its_site_Å": 1.12, "Bader_charge": -2.42}, "O": {"neighbours_Å": "1 Al at 1.96, 1 Al at 1.97, 2 Al at 1.98, 1 Ni at 1.99", "off_its_site_Å": 1.17, "Bader_charge": -1.71}}}], "greatest_binding_energy_of_these_eV": {"r²SCAN": 1.37, "PBEsol": 1.206, "RPBE": 1.219}, "the_methods'_agreement": {"the_closest_form": "attracts in r²SCAN, PBEsol and RPBE", "each_method's_lowest_form": "attracts in r²SCAN, PBEsol and RPBE", "methods_that_prefer_another_form_than_r²SCAN's_by_over_0.02_eV": "none"}, "pairing_constant": {"about": "The number of pairs over the product of the lone guests' numbers, all three counted per host atom, in a dilute solution at equilibrium. It's summed over the listed forms that bind, each by its number of orientations, and has no vibrational or magnetic entropy, so it's good only to an order of magnitude at best. It's less sure where a lone guest rattles on its site, as F does in Cu, whose 24 orientations could as well count as one. The guests may not move fast enough to reach it.", "log10_at_100_°C": {"r²SCAN": 18.0, "PBEsol": 15.8, "RPBE": 16.0}, "log10_at_400_°C": {"r²SCAN": 9.8, "PBEsol": 8.6, "RPBE": 8.6}}, "atoms_near_r²SCAN's_lowest_pair_Å": "C 0.00 0.00 0.00; O 0.00 2.73 0.00; Ni 0.00 -1.90 0.00; Al 1.36 2.71 1.36; Al -1.36 2.71 -1.36; Al -1.36 2.71 1.36; Al 1.36 2.71 -1.36; Al 1.40 -0.15 -1.40; Al 1.40 -0.15 1.40; Al -1.40 -0.15 1.40; Al -1.40 -0.15 -1.40; Ni 0.00 4.10 2.92; Ni 2.92 4.10 0.00; Ni -2.92 4.10 0.00; Ni 0.00 4.10 -2.92; Ni 0.00 1.30 2.96; Ni 2.96 1.30 0.00; Ni -2.96 1.30 0.00; Ni 0.00 1.30 -2.96; Ni 0.00 -1.63 -2.88; Ni 2.88 -1.63 0.00; Ni -2.88 -1.63 0.00; Ni 0.00 -1.63 2.88", "doubts": ["Each guest replaces an atom of its own. The two weren't tried in place of a single atom, which may be lower.", "Some of these results are doubtful; see the notes after them."], "notes_on_the_results": {"doubts": ["For the lone C, a position between the sites lies only 0.04 eV higher, so it may be the real one.", "Alone, C and O are each in effect an interstitial bound to a vacancy, so part of a binding may be to the vacancy."]}, "run_times": ["a reference's energy against its size, by r²SCAN in VASP, 3 runs (2 to 4 atoms): 86 to 297 s each on 32 vCPUs (AMD EPYC).", "a reference's energy against its size, by PBEsol in VASP (2 atoms): 44 s on 32 vCPUs (AMD EPYC).", "a reference's energy against its size, by RPBE in VASP (2 atoms): 51 s on 32 vCPUs (AMD EPYC).", "a relaxation by r²SCAN at the quick settings, in VASP, 21 runs (108 to 109 atoms): 941 to 7,756 s each on 32 vCPUs (AMD EPYC, Intel Xeon).", "the strained host, for its stiffness, by r²SCAN in VASP, 6 runs (2 atoms): 2,172 to 2,793 s each on 32 vCPUs (AMD EPYC, Intel Xeon).", "tests of the perfect cell for a distortion and a moment, by r²SCAN in VASP (108 atoms): 7,415 s on 32 vCPUs (AMD EPYC).", "a single point by r²SCAN at the final settings, and on a denser mesh with its density held, in VASP, 14 runs (108 to 109 atoms): 1,847 to 22,390 s each on 32 vCPUs (AMD EPYC, Intel Xeon).", "a search with the learned potential PET-MAD, 13 runs: 41 to 177 s each on 8 vCPUs (AMD EPYC, Intel Xeon).", "a single point by PBEsol at the final settings, in VASP, 7 runs (108 atoms): 435 to 3,365 s each on 32 vCPUs (AMD EPYC, Intel Xeon).", "a single point by RPBE at the final settings, in VASP, 7 runs (108 atoms): 656 to 4,358 s each on 32 vCPUs (AMD EPYC, Intel Xeon)."]}